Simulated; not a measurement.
{"formula": "ZrNiGe", "space_group": "F-43m", "property": "Seebeck coefficient against doping and temperature", "of": {"carriers": "holes"}, "method": {"name": "Boltzmann equation at a constant relaxation time, on r²SCAN's bands with spin–orbit coupling", "program": "The DFT code and BoltzTraP2 26.3.1", "known_error": "In our tests on 18 doped crystals with gaps under 1 eV in r²SCAN, it missed 76 measured coefficients by 24 μV/K in the median, and nine in ten by under 100."}, "notes": ["BoltzTraP2 interpolated the bands from 176 k-points that symmetry leaves distinct, and misses further points near the edges by about 2 meV.", "In an intermetallic compound of a transition metal, HSE06 can make the gap far too wide.", "Each mass is that of one parabolic band with as many holes and the same conductivity or Seebeck coefficient. Those are of the holes alone, and count the undoped crystal's own among them.", "While one sign of carrier conducts, the coefficient depends on how the relaxation time changes with energy, and not on its length. The second set of values has scattering in proportion to the density of states, which in doped crystals missed measurements by more, nearly always falling short, and sometimes had the wrong sign.", "Doping only moves the Fermi level in the static crystal's bands, which is crude at 10²¹ per cm³. Phonon drag and polarons are left out, and whether the crystal can be so doped or so heated isn't calculated.", "The remaining notes are on the crystal's structure and ground state.", "In an intermetallic compound, boride, carbide or silicide of a transition metal, the gap in r²SCAN can be too wide as well as too narrow."], "caution": "Some of these results are doubtful; see the notes after them.", "values": {"net_doping_per_cm3": [1e+18, 1e+19, 1e+20, 1e+21], "seebeck_coefficient_microvolt_per_K": {"300 K": [626, 428, 235, 76], "600 K": [685, 514, 318, 140], "900 K": [-14, 445, 377, 195]}, "seebeck_coefficient_with_scattering_by_density_of_states_microvolt_per_K": {"300 K": [574, 378, 192, 47], "600 K": [619, 462, 267, 87], "900 K": [-186, 317, 310, 124]}, "conductivity_over_relaxation_time_1e18_per_ohm_m_s": {"300 K": [0.031, 0.31, 3.1, 30], "600 K": [0.03, 0.29, 2.9, 27], "900 K": [0.18, 0.31, 2.6, 24]}, "undoped_seebeck_coefficient_microvolt_per_K": {"600 K": -118, "900 K": -114}, "undoped_seebeck_coefficient_with_scattering_by_density_of_states_microvolt_per_K": {"600 K": -301, "900 K": -262}, "undoped_conductivity_over_relaxation_time_1e18_per_ohm_m_s": {"600 K": 0.0075, "900 K": 0.18}, "undoped_carriers_of_each_sign_per_cm3": {"600 K": 1.1e+17, "900 K": 2.8e+18}, "fermi_level_below_the_valence_band_top_eV": {"300 K": [-0.12, -0.06, 0.01, 0.13], "600 K": [-0.3, -0.18, -0.06, 0.11], "900 K": [-0.41, -0.32, -0.14, 0.06]}, "conductivity_mass_in_electron_masses": {"300 K": [0.92, 0.92, 0.91, 0.95], "600 K": [0.96, 0.96, 0.97, 1.0], "900 K": [1.1, 1.1, 1.1, 1.2]}, "seebeck_mass_in_electron_masses": {"300 K": [2.8, 2.8, 2.8, 2.6], "600 K": [2.7, 2.7, 2.7, 2.8], "900 K": [2.9, 2.9, 2.9, 3.1]}, "highest_power_factor_over_relaxation_time_1e10_W_per_m_K2_s": {"300 K": 21, "600 K": 53, "900 K": 90}, "doping_at_that_power_factor_per_cm3": {"300 K": 3e+20, "600 K": 1e+21, "900 K": 1e+21}, "seebeck_coefficient_at_that_power_factor_microvolt_per_K": {"300 K": 144, "600 K": 140, "900 K": 195}, "gap_of_these_bands_eV": 0.81}, "structure": {"cell": {"a": 5.856}, "sites": [["Zr", "4a", 0, 0, 0], ["Ni", "4c", 0.25, 0.25, 0.25], ["Ge", "4b", 0.5, 0.5, 0.5]], "relaxed_in": "r²SCAN", "starting_structure": "a guess, made by putting other elements into another crystal's structure, and relaxing or resizing it with learned potentials"}, "ground_state": {"method": "r²SCAN", "program": "dft", "energy_above_hull_meV_per_atom": 0, "magnetic_order": "none"}, "notes_on_the_results": {"notes": ["The undoped crystal's own electrons and holes change the coefficient by 10 μV/K or more up to 10¹⁸ per cm³ at 600 K and up to 10¹⁹ at 900 K, and the second set's often at heavier doping and lower temperature too. Those values, of which some even have their sign reversed, hang on the gap, and on giving electrons and holes the same relaxation time. HSE06 gives these bands a gap of 0.82 eV.", "The bands have a gap of 0.81 eV, against a gap of 0.82 eV without spin–orbit coupling.", "Within 0.3 eV of their top, the valence bands have maxima at Γ (one valley, shared by 2 bands) and at Γ (one valley, 0.03 eV lower).", "The undoped values hang on the gap, and the coefficient above all on the assumption that electrons and holes have the same relaxation time. At 300 K the gap is too wide for the sums to give them.", "The highest power factor is sought among the dopings of 10¹⁷ to 10²¹ per cm³ that give the coefficient the carriers' own sign, and leave the Fermi level within 0.5 eV of the gap. At 600 and 900 K it is still rising at one of those limits."]}, "run_times": {"this_property": ["r²SCAN+SOC single point with band energies, 3 runs (3 atoms, 7×7×7 k-mesh): from 12 s (bands at 35 k-points) to 17 s (bands at 83 k-points) on 4 vCPUs (Intel Xeon), summing to 43 s.", "BoltzTraP2, band interpolation and Boltzmann transport (3 atoms, 8 bands, 176 irreducible k-points): 10 s on 4 vCPUs (AMD EPYC).", "BoltzTraP2, band interpolation and search for valleys (3 atoms, 8 bands, 176 irreducible k-points): 6 s on 4 vCPUs (AMD EPYC).", "Together these used 3.9 vCPU-minutes."]}}